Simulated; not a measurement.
{"series": "Pairs of Y on a site of Al with a defect between the sites in α-Al2O3, at the charge +1", "what_changes": "the partner", "about": "These values are gathered from the members' own records, and the series may have further members that aren't given here. A pair of members is compared in the methods that have both. The methods disagree on it if two put it in opposite orders, each by more than any stated margin, and it's otherwise too close to tell if one is within that margin. Signs are counted likewise. A percentage is null where the mean size is within the margin. Agreement between methods doesn't show that they're right.", "quantities": [{"quantity": "the relaxation volume with the Fermi level tied to the conduction band's edge, in Å³", "methods_and_checks": ["Plane-wave PAW DFT, from supercells' stresses, with each method on its own lattice. Against measurements, and as a share of their mean size, HSE06 missed the volumes of 12 dopants in Si, Ge, GaAs and diamond by 20% on average, the pressure shifts of 16 levels in Si, Ge, GaAs and InP by 19%, and the traceless dipoles of 6 defects in Si and diamond by 26%, with every clear sign right. Most of those levels' shifts are largely the band's own. No other host was checked, and so no oxide or nitride."], "members": [{"member": "an interstitial H", "HSE06": 24.2, "DD-r²SCAN": 23.8, "r²SCAN": 24.1}, {"member": "an interstitial O", "HSE06": 30.1, "DD-r²SCAN": 29.6, "r²SCAN": 30.0}], "agreement": {"margin": 0.7, "all methods": {"on_each_member's_sign": {"agree": 2, "disagree": 0}, "on_each_pair's_order": {"agree": 1, "disagree": 0}}, "DD-r²SCAN against HSE06": {"on_each_member's_sign": {"agree": 2, "disagree": 0}, "on_each_pair's_order": {"agree": 1, "disagree": 0}, "mean_difference": -0.45, "mean_absolute_difference_as_percent_of_the_mean_size": 1.7, "mean_absolute_difference_in_changes_between_members_as_percent_of_their_mean_size": 1.7}, "r²SCAN against HSE06": {"on_each_member's_sign": {"agree": 2, "disagree": 0}, "on_each_pair's_order": {"agree": 1, "disagree": 0}, "mean_difference": -0.1, "mean_absolute_difference_as_percent_of_the_mean_size": 0.4, "mean_absolute_difference_in_changes_between_members_as_percent_of_their_mean_size": 0.0}}}]}